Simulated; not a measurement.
{"material": "Fd-3m C(111) on R-3m Bi₂Se₃(0001)", "family": "junctions of semiconductors and insulators", "design": {"substrate": "Bi2Se3", "film": "C", "fit": 1}, "method": "One abrupt interface between two stoichiometric slabs in vacuum, at 0 K, with the film strained to the substrate. Indices are on the axes of each space group's standard setting. Each crystal was relaxed beforehand in r²SCAN+rVV10 in VASP. The learned potential PET-MAD ranked its faces and endings, and with D3 chose the arrangement, and but for magnetic metals and some other magnets set the film's thinning and inner displacements and each slab's far face, which DFT holds as they are. r²SCAN+rVV10 in our DFT code (PAW, 480 eV, dipole correction) relaxed up to 6 Å on each side of the interface, and the same atoms of each slab alone, for up to three pairs of endings. The values are those of the pair with the highest work of separation less the cost of its two cuts, which is the potential's less what the bare slabs gain in DFT. That pair's bare substrate is then looked up in a table, made once beforehand, of the slabs that this library's calculations relaxed for the same cut of that face. The lowest in the same cell and on the same k-mesh is taken, unless one on another mesh, or in a smaller cell that tiles this one, is clearly lower. Any with more paired anions is passed over. Here that gives none that is over 0.05 J/m² lower than the search's own. The bare film is the search's own, and may not be its lowest. The film is then joined to the relaxed bare substrate again, as it is wherever under 0.5 J/m² of work is left, or under 1.1 where only the bare slab has rebuilt diamond's (111) face. On that build the new cell ends 0.67 J/m² below the first, so it's reported, and its positions from the learned potential are that placing's. The single points of both bare slabs are then that build's too, as are the bulk runs that line the slabs up. HSE06's edges are from an earlier build, and keep the places that they have there against the middle of r²SCAN+rVV10's gap. Band edges are those of the unstrained bulk crystals in HSE06, plus any spin–orbit shift, lined up by the atoms' potentials in each slab's middle, and followed to the interface along any field there. The spin–orbit shifts of Bi₂Se₃ are HSE06's own, on that build. They're how far the whole zone's edges move, against the mean potential, when the coupling is turned on.", "check_against_measurements": {"summary": "The valence offsets were compared with published measurements on 103 pairs, whatever face was measured, and the conduction offsets on 40, many of them derived from measured gaps. They were 0.91 and 0.93 eV off (root mean square). Half of the valence offsets were within 0.38 eV, but 19 missed by over 1 eV, and the worst by 3.9 eV. Sorted afterwards, those with a face that is said to be made neutral by a partly filled plane, or with a warning of a field, did no better than predicting no change, and those with a gap of over 6 eV were about 1.2 eV off. The work and the dipole are unchecked. About a fifth of the library was added after this comparison: most of its magnets, ordered alloys and semimetals, every crystal of over 24 atoms, and those with Pr, Nd or a noble gas.", "properties": {"valence offset": {"bar": "missed, with a mean error in a change of 0.92 eV, against a bar of 0.35 and 1.76 for predicting no change", "least_change_taken_as_resolved": "0.95 eV"}, "conduction offset": {"bar": "missed, with a mean error in a change of 0.70 eV, against a bar of 0.35 and 1.42 for predicting no change", "least_change_taken_as_resolved": "0.95 eV"}}}, "known_limit": "Our DFT code often warns that a k-mesh, which is shifted off Γ, lacks the crystal's symmetry. For 107 bulk crystals with that warning, the HSE06 gaps were within 0.1 eV of VASP's. Its effect on the slabs is untested.", "warnings": ["Nothing tests how far the two crystals would react in time, or whether this interface could be grown. Other faces, endings or oxygen contents can give very different values."], "caution": "Some of these results are doubtful; see the notes after them.", "substrate": {"formula": "Bi2Se3", "space_group": "R-3m", "lattice_lengths_A": [4.148, 4.148, 29.205], "face": "(0001)", "cells_in_the_ending": 1, "outer_planes_before_relaxing": "Se, Bi at 1.6 Å", "on_the_relaxed_bare_face": "each element's outermost atom lies at a depth of 0.0 Å for Se and 1.5 Å for Bi", "hse06_gap_eV": null, "r2scan_rvv10_gap_without_spin_orbit_coupling_eV": 0.57, "spin_orbit_coupling_included": true, "bare_ionisation_energy_eV": null, "bare_electron_affinity_eV": null}, "film": {"formula": "C", "space_group": "Fd-3m", "lattice_lengths_A": [3.559, 3.559, 3.559], "face": "(111)", "cells_in_the_ending": 1, "outer_planes_before_relaxing": "C, C at 0.5 Å, C at 2.1 Å, C at 2.6 Å", "note": "The lattice lengths are the unstrained crystal's, and the bare levels the strained film's.", "hse06_gap_eV": 5.3, "r2scan_rvv10_gap_without_spin_orbit_coupling_eV": 4.33, "spin_orbit_coupling_included": false, "bare_ionisation_energy_eV": null, "bare_electron_affinity_eV": null}, "fit": "3 cells of C(111) on 1 of Bi₂Se₃(0001), with [11-2] along [1-210], in 14.9 Å² and 60 atoms; the film is strained by −4.8% and −4.8% in the plane and +0.1% along its normal", "values": {"valence_offset_eV": null, "conduction_offset_eV": null, "work_of_separation_J_per_m2": null, "shortest_distance_across_A": 3.18, "interface_dipole_eV": null, "alignment": null}, "standard_errors": {}, "definitions": {"valence_offset_eV": "The film's valence edge less the substrate's.", "conduction_offset_eV": "The film's conduction edge less the substrate's.", "work_of_separation_J_per_m2": "The energy to part the interface into two relaxed slabs, with the film still strained.", "shortest_distance_across_A": "The shortest distance between an atom of the substrate and one of the film.", "interface_dipole_eV": "How far joining raises the film's levels against the substrate's, from where a common vacuum level puts them."}, "search": ["Bi₂Se₃ ends, before relaxing and in one cell of its face, in Se, Bi at 1.6 Å", "C ends, before relaxing and in one cell of its face, in C, C at 0.5 Å, C at 2.1 Å, C at 2.6 Å", "the far face of C, away from the interface, is capped with hydrogen, which the count of atoms includes"], "other_endings": [], "bonding": "shortest distance across 3.18 Å (C–Se, the film's atom first); contacts within 1.17 times their covalent radii and 0.7 Å of both atoms' shortest: none", "structure": {"cell_A": [[4.148, 0.0, 0.0], [-2.074, 3.592, 0.0], [0.0, 0.0, 57.6]], "symbols": "Se Bi Se Bi Se Se Bi Se Bi Se Se Bi Se Bi Se C C C C C C C C C C C C C C H C C C C C C C C C C C C C C H C C C C C C C C C C C C C C H", "substrate_atoms": 15, "positions_from_the_learned_potential_A": [[0.01, 0.01, 7.17], [2.08, 1.2, 8.71], [0.01, 2.4, 10.65], [0.0, 0.0, 12.57], [2.07, 1.2, 14.12], [-0.0, 2.39, 16.87], [0.0, 0.0, 18.43], [2.07, 1.2, 20.37], [-0.0, 2.39, 22.3], [0.0, 0.0, 23.86], [2.07, 1.2, 26.61], [-0.0, 2.39, 28.17], [2.07, 3.59, 30.1], [2.07, 1.2, 32.03], [-0.0, 2.39, 33.58], [-1.2, 2.4, 49.33], [0.19, 0.01, 48.83], [0.19, 0.01, 47.29], [1.57, 2.4, 46.77], [1.57, 2.4, 45.23], [-1.19, 2.4, 44.71], [-1.19, 2.4, 43.17], [0.19, 0.01, 42.65], [0.19, 0.01, 41.12], [1.57, 2.4, 40.6], [1.58, 2.4, 38.94], [-1.1, 2.4, 38.51], [2.48, 2.4, 36.22], [1.83, 3.59, 36.4], [-1.2, 2.4, 50.43], [0.88, 1.2, 49.33], [0.19, 2.4, 48.83], [0.19, 2.4, 47.29], [-0.5, 1.2, 46.77], [-0.5, 1.2, 45.23], [0.88, 1.2, 44.71], [0.88, 1.2, 43.17], [0.19, 2.4, 42.65], [0.19, 2.4, 41.12], [-0.5, 1.2, 40.6], [-0.51, 1.2, 39.08], [0.84, 1.17, 38.53], [0.48, 1.17, 36.93], [-0.4, 2.4, 36.97], [0.88, 1.2, 50.43], [2.95, 0.01, 49.33], [2.26, 1.2, 48.83], [2.26, 1.2, 47.29], [1.57, 0.01, 46.77], [1.57, 0.01, 45.23], [2.95, 0.01, 44.71], [2.95, 0.01, 43.17], [2.26, 1.2, 42.65], [2.26, 1.2, 41.12], [1.57, 0.01, 40.6], [1.57, 0.01, 39.08], [2.91, 0.04, 38.53], [2.55, 0.04, 36.93], [1.82, 1.21, 36.39], [2.95, 0.01, 50.43]], "relaxed_positions_A": [[0.01, 0.01, 7.17], [2.08, 1.2, 8.71], [0.01, 2.4, 10.65], [0.0, 0.0, 12.57], [2.07, 1.2, 14.12], [0.0, 2.39, 16.87], [0.0, 0.0, 18.43], [2.07, 1.2, 20.37], [0.0, 2.39, 22.3], [0.0, 0.0, 23.86], [2.07, 1.2, 26.61], [0.0, 2.39, 28.17], [2.08, 3.59, 30.09], [2.08, 1.2, 32.01], [0.01, 2.38, 33.54], [-1.2, 2.4, 49.34], [0.18, 0.01, 48.85], [0.18, 0.01, 47.31], [1.56, 2.4, 46.78], [1.56, 2.4, 45.25], [-1.2, 2.4, 44.73], [-1.2, 2.4, 43.19], [0.18, 0.01, 42.67], [0.18, 0.01, 41.13], [1.56, 2.4, 40.61], [1.57, 2.4, 38.95], [-1.1, 2.4, 38.53], [2.48, 2.4, 36.24], [1.82, 3.59, 36.42], [-1.2, 2.4, 50.45], [0.87, 1.21, 49.34], [0.18, 2.4, 48.85], [0.18, 2.4, 47.31], [-0.51, 1.21, 46.78], [-0.51, 1.21, 45.25], [0.87, 1.21, 44.73], [0.87, 1.21, 43.19], [0.18, 2.4, 42.67], [0.18, 2.4, 41.13], [-0.51, 1.21, 40.61], [-0.51, 1.2, 39.1], [0.83, 1.17, 38.55], [0.47, 1.18, 36.95], [-0.41, 2.4, 36.99], [0.87, 1.21, 50.45], [2.95, 0.01, 49.34], [2.25, 1.21, 48.85], [2.26, 1.21, 47.31], [1.56, 0.01, 46.78], [1.56, 0.01, 45.25], [2.95, 0.01, 44.73], [2.95, 0.01, 43.19], [2.26, 1.21, 42.67], [2.26, 1.21, 41.13], [1.56, 0.01, 40.61], [1.56, 0.01, 39.1], [2.91, 0.05, 38.55], [2.55, 0.04, 36.94], [1.82, 1.22, 36.41], [2.94, 0.01, 50.45]], "largest_force_eV_per_A": 0.033}, "notes_on_the_results": {"warnings": ["Over the whole zone, and with spin–orbit coupling, HSE06 leaves Bi₂Se₃ next to no gap, so it has no band edges to line up.", "Alone, the slab of C has states deep in its gap, as a face that isn't fully reconstructed does. Its bare levels, the dipole and the work may therefore be far from a real surface's, and so may the line-up where the crystals hardly bond.", "The joined cell has next to no gap in r²SCAN, so the offsets depend on how the states there are filled.", "The comparison with measurements had each search's own bare slabs and joined cell, so it doesn't test a work that is found this way."], "why_null": "Values of bare_ionisation_energy_eV, bare_electron_affinity_eV, valence_offset_eV, conduction_offset_eV, work_of_separation_J_per_m2, interface_dipole_eV, alignment and hse06_gap_eV that aren't known to be sound are left out."}, "run_times": ["structure search with the learned potential PET-MAD and D3 (60 atoms): 150 s on 16 vCPUs (AMD EPYC).", "r²SCAN+rVV10 potentials and edges of a bulk crystal in our DFT code, 2 runs (2 to 5 atoms): 7 to 10 s each on 16 vCPUs (AMD EPYC, Intel Xeon).", "HSE06 band edges of a bulk crystal in our DFT code, 2 runs (2 to 5 atoms): 4 to 9 s each on 16 vCPUs (AMD EPYC).", "r²SCAN+rVV10 relaxation of a slab in our DFT code, 3 runs (15 to 60 atoms): 33 to 281 s each on 16 vCPUs (Intel Xeon).", "r²SCAN+rVV10 single point of a slab in our DFT code, 3 runs (15 to 60 atoms): 9 to 108 s each on 16 vCPUs (AMD EPYC, Intel Xeon).", "r²SCAN+rVV10 single point of a slab in our DFT code, 4 runs (15 to 60 atoms): 16 to 63 s each on 8 vCPUs (AMD EPYC, Intel Xeon).", "potentials and band edges of a bulk crystal in our DFT code, in r²SCAN+rVV10, 2 runs (2 to 5 atoms): 4 to 6 s each on 16 vCPUs (AMD EPYC).", "search of a film's placings with the learned potential PET-MAD and D3 (60 atoms): 39 s on 16 vCPUs (Intel Xeon).", "r²SCAN+rVV10 relaxation of a slab in our DFT code (60 atoms): 99 s on 16 vCPUs (Intel Xeon).", "HSE06 band edges of Bi₂Se₃, at listed points and over the zone, in our DFT code (5 atoms): 15 s on 16 vCPUs (AMD EPYC).", "HSE06 band edges of Bi₂Se₃ over the zone, without and with spin–orbit coupling, each started from r²SCAN, in our DFT code (5 atoms): 351 s on 16 vCPUs (Intel Xeon).", "HSE06 band edges of C, at listed points and over the zone, in our DFT code (2 atoms): 6 s on 16 vCPUs (AMD EPYC)."]}